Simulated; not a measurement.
{"property": "how strain changes a point defect's energies", "host": "wurtzite GaN", "formula": "GaN", "defect": "F on a site of N paired with O on a site of N", "symbol": "F_N–O_N", "method": "Plane-wave PAW DFT, in a supercell of 156 sites with one k-point away from Γ, Gaussian smearing of 0.01 eV and no symmetry, at 0 K and without vibrations, dispersion or spin–orbit coupling. Each charge starts from its own lowest site, structure and spin, which a search of many sites, rebonded shapes and random moves had found in r²SCAN and HSE06, without strain and with an older build. HSE06 relaxed the atoms to 0.005 eV/Å without strain, and to 0.01 at each strain of the series. DD-r²SCAN and r²SCAN each moved the atoms again, without strain. Each method has its own lattice and elastic constants, and its cutoff's middle is 510 eV in HSE06, 570 eV in DD-r²SCAN and 570 eV in r²SCAN. DD-r²SCAN is a dielectric-dependent global hybrid on r²SCAN, whose 18.4% of exact exchange is the inverse of r²SCAN's optical permittivity. G₀W₀ gives only the slope of the host's gap, on r²SCAN's orbitals and lattice and among 6×6×2 k-points, and warned that its gap or screening isn't converged. Each relaxed cell was searched for lower electronic states. A strained one starts from the unstrained structure and magnetic order, so another form may come lower under strain. Dipoles come from the stress less the perfect supercell's, averaged over the defect's own symmetry. Charged formation energies have Kumagai and Oba's correction, with r²SCAN's static permittivity and its slope in the strain. Their dipoles take the band edge's own slope, in place of the program's estimated offset.", "known_error": "Against measurements, and as a share of their mean size, HSE06 missed the volumes of 12 dopants in Si, Ge, GaAs and diamond by 20% on average, the pressure shifts of 16 levels in Si, Ge, GaAs and InP by 19%, and the traceless dipoles of 6 defects in Si and diamond by 26%, with every clear sign right. Most of those levels' shifts are largely the band's own. No other host was checked, and so no oxide or nitride.", "definitions": "Strain and stress are positive in tension. The conventional cell's a lies along x and its b in the plane of x and y, and tensors are listed as xx, yy, zz, yz, xz and xy. The elastic dipole is minus the formation energy's slope in the strain, with the atoms' chemical potentials fixed. The relaxation volume is that energy's slope in the pressure, where 1 Å³ is 6.24 meV/GPa. It's the crystal's change of volume at a fixed number of sites. An atom's listed neighbours are only its nearest, and may leave out bonds that are over about a tenth longer. A charged defect's values depend on where its electrons go, and have the Fermi level tied to the valence band's top unless they name the conduction band. Where a strain splits either edge, dipoles and slopes take its mean, while the series takes the highest valence state and the lowest conduction one. Under biaxial strain the crystal is a film on the named plane with a free face, and under uniaxial stress a bar along the named direction with free sides, both by linear elasticity. Slopes are for the printed orientation under each equivalent plane or direction. The series takes at each sign the one that lowers the energy most, as if the defect could turn. Each charge is oriented and turned by itself, so the difference of two charges' printed slopes needn't be a level's. The values hold only for the printed form and its copies under the host's symmetry. Any form on an unlike site or along an unlike bond (basal instead of along c, or the reverse) wasn't strained, though it can lie close in energy and have slopes of the other sign.", "notes": ["At the charge +3: In the search this pair lay above its separated parts at every Fermi level, so it isn't bound, and would last only while they can't move."], "host_crystal": {"space_group": "P6_3mc", "a_b_c_Å": {"HSE06": [3.185, 3.185, 5.178], "DD-r²SCAN": [3.171, 3.171, 5.157], "r²SCAN": [3.184, 3.184, 5.184]}, "volume_per_atom_Å3": {"HSE06": 11.37, "DD-r²SCAN": 11.23, "r²SCAN": 11.38}, "bulk_modulus_GPa": {"HSE06": 199, "DD-r²SCAN": 209, "r²SCAN": 196}, "elastic_constants_in_HSE06_GPa": {"C11": 368, "C12": 134, "C13": 96, "C33": 402, "C44": 101, "C66": 117}, "band_gap_eV": {"HSE06": 3.22, "DD-r²SCAN": 3.81, "r²SCAN": 2.37}, "gap_under_pressure_meV_per_GPa": {"HSE06": 38.6, "DD-r²SCAN": 37.6, "r²SCAN": 35.7, "G₀W₀": 46.2}, "dipole_to_add_per_unit_charge_for_the_conduction_band_in_HSE06_eV": [5.9, 5.9, 11.2, 0.0, 0.0, 0.0]}, "states": [{"charge": 3, "net_spin_μB": 0, "structure_in_HSE06": {"point_group_within_0.1_Å": "1", "in_words": "One O has 4 Ga at 1.92 to 2.09 Å, and lies on a site of N, which in the perfect crystal has 4 neighbours at a mean 1.95 Å. One F has 1 Ga at 2.06 Å and 3 Ga at 2.22 to 2.33 Å, and lies on a site of N, which in the perfect crystal has 4 neighbours at a mean 1.95 Å. The host's other largest moves are Ga by 0.34 Å.", "nearest_atoms_Å": ["F 1.53 0.00 0.02", "O -1.53 0.00 -0.02", "Ga -0.10 1.05 0.71", "Ga -1.56 -1.93 0.66", "Ga -1.56 -0.01 -2.08", "Ga -3.25 0.97 0.66", "Ga 1.64 -2.10 0.71", "Ga 3.47 1.06 0.72", "Ga 1.64 -0.01 -2.31"]}, "Bader_charges_and_volumes_in_HSE06": "O -1.36 e and 13.1 Å³; F -0.84 e and 12.8 Å³; the perfect host's Ga +1.69 e and 9.1 Å³; the perfect host's N -1.69 e and 13.7 Å³", "elastic_dipole_eV": {"HSE06": [14.3, 13.9, 4.7, -0.1, 0.1, 0.1], "DD-r²SCAN": [14.4, 13.8, 4.1, -0.1, 0.1, 0.1], "r²SCAN": [15.0, 14.5, 4.6, -0.1, 0.1, 0.1]}, "relaxation_volume_Å3": {"HSE06": 8.8, "DD-r²SCAN": 8.2, "r²SCAN": 9.3}, "relaxation_volume_with_the_Fermi_level_at_the_conduction_band_Å3": {"HSE06": 27.4, "DD-r²SCAN": 26.3, "r²SCAN": 26.4}, "slopes_of_the_formation_energy": {"meV_per_%_of_biaxial_strain": {"(0 0 1)": {"HSE06": -260, "DD-r²SCAN": -262, "r²SCAN": -273}}, "meV_per_%_of_strain_under_uniaxial_stress": {"[1 0 0]": {"HSE06": -91, "DD-r²SCAN": -92, "r²SCAN": -95}, "[1 1 0]": {"HSE06": -88, "DD-r²SCAN": -88, "r²SCAN": -91}, "[0 1 0]": {"HSE06": -86, "DD-r²SCAN": -85, "r²SCAN": -90}}}}, {"charge": 1, "net_spin_μB": 0, "structure_in_HSE06": {"point_group_within_0.1_Å": "m", "in_words": "One O has 4 Ga at 1.95 to 2.11 Å, and lies 0.24 Å from a site of N, which in the perfect crystal has 4 neighbours at a mean 1.95 Å. One F lies between the sites, with 2 Ga at 1.91 Å. A site of N, which in the perfect crystal has 4 neighbours at a mean 1.95 Å, is empty, with 2 Ga at 1.78 to 1.84 Å and 2 Ga at 2.30 Å from its middle. The host's other largest moves are Ga by 0.36 Å and Ga by 0.36 Å.", "nearest_atoms_Å": ["O 0.00 -1.61 -1.98", "F 0.00 1.19 1.23", "Ga 0.00 0.27 -1.02", "Ga 0.00 -1.39 1.14", "Ga 1.86 1.53 1.52", "Ga -1.86 1.54 1.52", "Ga 0.00 -1.46 -3.92", "Ga 1.66 -2.42 -1.21", "Ga -1.66 -2.41 -1.21"]}, "Bader_charges_and_volumes_in_HSE06": "O -1.37 e and 12.5 Å³; F -0.87 e and 10.8 Å³", "elastic_dipole_eV": {"HSE06": [9.2, 12.3, 1.0, 7.3, 0.0, 0.0], "DD-r²SCAN": [9.0, 12.4, 0.3, 7.7, 0.0, 0.0], "r²SCAN": [9.3, 12.3, 0.8, 7.3, 0.0, 0.0]}, "relaxation_volume_Å3": {"HSE06": 6.0, "DD-r²SCAN": 5.5, "r²SCAN": 6.1}, "relaxation_volume_with_the_Fermi_level_at_the_conduction_band_Å3": {"HSE06": 12.2, "DD-r²SCAN": 11.6, "r²SCAN": 11.8}, "slopes_of_the_formation_energy": {"meV_per_%_of_biaxial_strain": {"(0 0 1)": {"HSE06": -210, "DD-r²SCAN": -213, "r²SCAN": -213}}, "meV_per_%_of_strain_under_uniaxial_stress": {"[1 0 0]": {"HSE06": -51, "DD-r²SCAN": -49, "r²SCAN": -52}, "[1 1 0], [0 1 0]": {"HSE06": -81, "DD-r²SCAN": -83, "r²SCAN": -82}}}}], "levels": [{"transition": "(+3/+1)", "notes": ["These charges' lowest forms are different centres, on unlike sites, along unlike axes or with their parts exchanged. So this level and its shifts hold only if the defect can move from one to the other."], "above_the_valence_band_eV": {"HSE06": 2.05, "DD-r²SCAN": 2.26, "r²SCAN": 1.46}, "growth_of_its_distance_from_the_valence_band_meV_per_GPa": {"HSE06": -9, "DD-r²SCAN": -8, "r²SCAN": -10}, "growth_of_its_distance_from_the_conduction_band_meV_per_GPa": {"HSE06": 47, "DD-r²SCAN": 46, "r²SCAN": 46}}], "agreement_of_the_methods": "Each of the defect's volumes and slopes has 3 methods. Of the 13 that aren't close to zero, they agree on every sign, and their range is a median 5% of the largest size. They agree on the order of the charges' volumes.", "series_in_HSE06": {"hydrostatic_pressure": {"volume_change_%": [-1.5, 0.0, 1.5], "pressure_GPa": [3.09, 0.0, -2.88], "band_gap_eV": [3.341, 3.225, 3.11], "charge_+3": {"change_in_formation_energy_meV": [165, 0, -165], "the_same_at_the_conduction_band_meV": [513, 0, -510], "mean_distance_from_O_to_its_4_nearest_Ga_Å": [2.017, 2.03, 2.042], "mean_distance_from_F_to_its_2_nearest_Ga_Å": [2.13, 2.14, 2.15]}, "charge_+1": {"change_in_formation_energy_meV": [110, 0, -113], "the_same_at_the_conduction_band_meV": [226, 0, -228], "mean_distance_from_O_to_its_4_nearest_Ga_Å": [2.003, 2.014, 2.025], "mean_distance_from_F_to_its_2_nearest_Ga_Å": [1.904, 1.912, 1.919]}, "(+3/+1)_between_different_centres_above_the_valence_band_eV": [2.02, 2.047, 2.074]}, "biaxial_strain_on_(0 0 1)": {"strain_%": [-2.0, -1.0, 0.0, 1.0, 2.0], "stress_GPa": [-9.77, -4.71, 0.0, 4.37, 8.4], "volume_change_per_unit_strain": 1.52, "band_gap_eV": [3.321, 3.282, 3.225, 3.094, 2.944], "rise_of_the_valence_top_beyond_its_mean_slope_meV": [15, 4, 0, 62, 137], "charge_+3": {"change_in_formation_energy_meV": [530, 264, 0, -85, -150], "the_same_at_the_conduction_band_meV": [818, 435, 0, -478, -993], "mean_distance_from_O_to_its_4_nearest_Ga_Å": [2.007, 2.018, 2.03, 2.041, 2.053], "mean_distance_from_F_to_its_2_nearest_Ga_Å": [2.104, 2.122, 2.14, 2.16, 2.181]}, "charge_+1": {"change_in_formation_energy_meV": [385, 202, 0, -158, -319], "the_same_at_the_conduction_band_meV": [481, 259, 0, -289, -600], "mean_distance_from_O_to_its_4_nearest_Ga_Å": [1.99, 2.002, 2.014, 2.027, 2.041], "mean_distance_from_F_to_its_2_nearest_Ga_Å": [1.893, 1.9, 1.912, 1.927, 1.945]}, "(+3/+1)_between_different_centres_above_the_valence_band_eV": [1.975, 2.017, 2.047, 2.011, 1.963]}, "uniaxial_stress_along_[1 0 0]_unless_another_is_named": {"strain_%": [-1.0, 0.0, 1.0], "stress_GPa": [-3.15, 0.0, 3.02], "volume_change_per_unit_strain": 0.52, "band_gap_eV": [3.206, 3.225, 3.166], "rise_of_the_valence_top_beyond_its_mean_slope_meV": [39, 0, 36], "charge_+3": {"direction": ["[0 1 0]", null, "[1 0 0]"], "change_in_formation_energy_meV": [198, 0, 11], "the_same_at_the_conduction_band_meV": [141, 0, -166], "mean_distance_from_O_to_its_4_nearest_Ga_Å": [2.025, 2.03, 2.032], "mean_distance_from_F_to_its_2_nearest_Ga_Å": [2.125, 2.14, 2.139]}, "charge_+1": {"direction": ["[1 0 0]", null, "[1 1 0]"], "change_in_formation_energy_meV": [86, 0, -50], "the_same_at_the_conduction_band_meV": [67, 0, -109], "mean_distance_from_O_to_its_4_nearest_Ga_Å": [2.01, 2.014, 2.018], "mean_distance_from_F_to_its_2_nearest_Ga_Å": [1.903, 1.912, 1.914]}, "(+3/+1)_between_different_centres_above_the_valence_band_eV": [1.991, 2.047, 2.017]}}, "run_times": ["HSE06 relaxation and search for lower states of the perfect supercell, in the DFT code (156 atoms): 30 s on one H200.", "HSE06 relaxation and search for lower states, in the DFT code (156 atoms): 32 s on one H200.", "HSE06 relaxations and searches for lower states under strain of the perfect supercell, in the DFT code, 4 runs (156 atoms): 46 to 88 s each on one H200.", "HSE06 relaxations and searches for lower states under strain, in the DFT code, 2 runs (156 atoms): 181 to 190 s each on one H100.", "HSE06 relaxation and search for lower states, in the DFT code (156 atoms): 51 s on one H100.", "HSE06 relaxations and searches for lower states under strain of the perfect supercell, in the DFT code (156 atoms): 52 s on one H100.", "DD-r²SCAN relaxation and search for lower states of the perfect supercell, in the DFT code (156 atoms): 40 s on one H200.", "DD-r²SCAN relaxation and search for lower states, in the DFT code (156 atoms): 46 s on one H200.", "DD-r²SCAN relaxation and search for lower states, in the DFT code (156 atoms): 41 s on one H100.", "r²SCAN relaxation and search for lower states of the perfect supercell, in the DFT code (156 atoms): 181 s on 8 vCPUs (AMD EPYC).", "r²SCAN relaxation and search for lower states, in the DFT code, 2 runs (156 atoms): 115 to 558 s each on 8 vCPUs (AMD EPYC, Intel Xeon)."]}